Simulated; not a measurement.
{"property": "how strain changes a point defect's energies", "host": "zinc-blende AlAs", "formula": "AlAs", "defect": "Te on a site of As", "symbol": "Te_As", "method": "Plane-wave PAW DFT, in a supercell of 256 sites with one k-point away from Γ, Gaussian smearing of 0.01 eV and no symmetry, at 0 K and without vibrations, dispersion or spin–orbit coupling. Each charge starts from its own lowest site, structure and spin, which a search of many sites, rebonded shapes and random moves had found in r²SCAN and HSE06, without strain and with an older build. HSE06 relaxed the atoms to 0.005 eV/Å without strain, and to 0.01 at each strain of the series. DD-r²SCAN and r²SCAN each moved the atoms again, without strain. Each method has its own lattice and elastic constants, and its cutoff's middle is 390 eV in HSE06, 450 eV in DD-r²SCAN and 450 eV in r²SCAN. DD-r²SCAN is a dielectric-dependent global hybrid on r²SCAN, whose 12.1% of exact exchange is the inverse of r²SCAN's optical permittivity. G₀W₀ gives only the slope of the host's gap, on r²SCAN's orbitals and lattice and among 6×6×6 k-points. Each relaxed cell was searched for lower electronic states. A strained one starts from the unstrained structure and magnetic order, so another form may come lower under strain. Dipoles come from the stress less the perfect supercell's, averaged over the defect's own symmetry. Charged formation energies have Kumagai and Oba's correction, with r²SCAN's static permittivity and its slope in the strain. Their dipoles take the band edge's own slope, in place of the program's estimated offset.", "known_error": "Against measurements, and as a share of their mean size, HSE06 missed the volumes of 12 dopants in Si, Ge, GaAs and diamond by 20% on average, the pressure shifts of 16 levels in Si, Ge, GaAs and InP by 19%, and the traceless dipoles of 6 defects in Si and diamond by 26%, with every clear sign right. Most of those levels' shifts are largely the band's own. No other host was checked, and so no oxide or nitride.", "definitions": "Strain and stress are positive in tension. The conventional cell's a lies along x and its b in the plane of x and y, and tensors are listed as xx, yy, zz, yz, xz and xy. The elastic dipole is minus the formation energy's slope in the strain, with the atoms' chemical potentials fixed. The relaxation volume is that energy's slope in the pressure, where 1 Å³ is 6.24 meV/GPa. It's the crystal's change of volume at a fixed number of sites. An atom's listed neighbours are only its nearest, and may leave out bonds that are over about a tenth longer. A charged defect's values depend on where its electrons go, and have the Fermi level tied to the valence band's top unless they name the conduction band. Where a strain splits either edge, dipoles and slopes take its mean, while the series takes the highest valence state and the lowest conduction one. Under biaxial strain the crystal is a film on the named plane with a free face, and under uniaxial stress a bar along the named direction with free sides, both by linear elasticity.", "notes": [], "host_crystal": {"space_group": "F-43m", "a_b_c_Å": {"HSE06": [5.683, 5.683, 5.683], "DD-r²SCAN": [5.668, 5.668, 5.668], "r²SCAN": [5.679, 5.679, 5.679]}, "volume_per_atom_Å3": {"HSE06": 22.94, "DD-r²SCAN": 22.76, "r²SCAN": 22.89}, "bulk_modulus_GPa": {"HSE06": 76, "DD-r²SCAN": 78, "r²SCAN": 76}, "elastic_constants_in_HSE06_GPa": {"C11": 116, "C12": 55, "C44": 57}, "band_gap_eV": {"HSE06": 2.09, "DD-r²SCAN": 2.34, "r²SCAN": 1.81}, "gap_under_pressure_meV_per_GPa": {"HSE06": -21.4, "DD-r²SCAN": -18.2, "r²SCAN": -19.6, "G₀W₀": -13.2}, "dipole_to_add_per_unit_charge_for_the_conduction_band_in_HSE06_eV": [-1.6, -1.6, -1.6, 0.0, 0.0, 0.0]}, "states": [{"charge": 1, "net_spin_μB": 0, "structure_in_HSE06": {"point_group_within_0.04_Å": "-43m", "in_words": "One Te has 4 Al at 2.69 Å, and lies on a site of As, which in the perfect crystal has 4 neighbours at a mean 2.46 Å.", "nearest_atoms_Å": ["Te 0.00 0.00 0.00", "Al -1.55 -1.55 1.55", "Al 1.55 1.55 1.55", "Al 1.55 -1.55 -1.55", "Al -1.55 1.55 -1.55"]}, "Bader_charges_and_volumes_in_HSE06": "Te -1.47 e and 43.1 Å³; the perfect host's Al +2.07 e and 7.4 Å³; the perfect host's As -2.07 e and 38.5 Å³", "elastic_dipole_eV": {"HSE06": [5.3, 5.3, 5.3, 0.0, 0.0, 0.0], "DD-r²SCAN": [5.5, 5.5, 5.5, 0.0, 0.0, 0.0], "r²SCAN": [5.5, 5.5, 5.5, 0.0, 0.0, 0.0]}, "relaxation_volume_Å3": {"HSE06": 11.2, "DD-r²SCAN": 11.3, "r²SCAN": 11.6}, "relaxation_volume_with_the_Fermi_level_at_the_conduction_band_Å3": {"HSE06": 7.8, "DD-r²SCAN": 8.4, "r²SCAN": 8.5}, "slopes_of_the_formation_energy": {"meV_per_%_of_biaxial_strain": {"(0 0 1)": {"HSE06": -56, "DD-r²SCAN": -58, "r²SCAN": -58}}, "meV_per_%_of_strain_under_uniaxial_stress": {"[1 1 0]": {"HSE06": -27, "DD-r²SCAN": -28, "r²SCAN": -28}}}}], "agreement_of_the_methods": "Each of the defect's volumes and slopes has 3 methods. Of the 4 that aren't close to zero, they agree on every sign, and their range is a median 4% of the largest size. With r²SCAN in a supercell of 512 sites with its own shape and k-point, the relaxation volume of the charge +1 is 11.6 Å³ against 11.6, which differs by 0% of the host's volume per atom. Its dipole's components change by up to 0.0 eV and its principal values by 0.0, of at most 5.5.", "series_in_HSE06": {"hydrostatic_pressure": {"volume_change_%": [-1.5, 0.0, 1.5], "pressure_GPa": [1.17, 0.0, -1.1], "band_gap_eV": [2.066, 2.091, 2.114], "charge_+1": {"change_in_formation_energy_meV": [81, 0, -78], "the_same_at_the_conduction_band_meV": [56, 0, -55], "mean_distance_from_Te_to_its_4_nearest_Al_Å": [2.674, 2.688, 2.701]}}, "biaxial_strain_on_(0 0 1)": {"strain_%": [-2.0, -1.0, 0.0, 1.0, 2.0], "stress_GPa": [-2.53, -1.23, 0.0, 1.15, 2.24], "volume_change_per_unit_strain": 1.05, "band_gap_eV": [1.918, 2.006, 2.091, 1.98, 1.877], "rise_of_the_valence_top_beyond_its_mean_slope_meV": [76, 36, 0, 65, 129], "what_spin–orbit_coupling_would_add_to_that_rise_meV": [1, 0, 0, -27, -43], "charge_+1": {"change_in_formation_energy_meV": [185, 90, 0, 9, 15], "the_same_at_the_conduction_band_meV": [12, 5, 0, -102, -199], "mean_distance_from_Te_to_its_4_nearest_Al_Å": [2.669, 2.678, 2.688, 2.697, 2.707]}}, "uniaxial_stress_along_[1 1 0]": {"strain_%": [-1.0, 0.0, 1.0], "stress_GPa": [-1.19, 0.0, 1.14], "volume_change_per_unit_strain": 0.51, "band_gap_eV": [2.005, 2.091, 2.03], "rise_of_the_valence_top_beyond_its_mean_slope_meV": [62, 0, 31], "what_spin–orbit_coupling_would_add_to_that_rise_meV": [-25, 0, -3], "charge_+1": {"change_in_formation_energy_meV": [88, 0, 4], "the_same_at_the_conduction_band_meV": [2, 0, -57], "mean_distance_from_Te_to_its_4_nearest_Al_Å": [2.683, 2.688, 2.692]}}}, "run_times": ["HSE06 relaxation and search for lower states of the perfect supercell, in the DFT code (256 atoms): 62 s on one H200.", "HSE06 relaxation and search for lower states, in the DFT code (256 atoms): 75 s on one H100.", "HSE06 relaxations and searches for lower states under strain of the perfect supercell, in the DFT code, 2 runs (256 atoms): 112 to 215 s each on one H200.", "HSE06 relaxations and searches for lower states under strain of the perfect supercell, in the DFT code (256 atoms): 128 s on one H100.", "HSE06 relaxations and searches for lower states under strain, in the DFT code (256 atoms): 508 s on one H100.", "DD-r²SCAN relaxation and search for lower states of the perfect supercell, in the DFT code (256 atoms): 93 s on one H100.", "DD-r²SCAN relaxation and search for lower states, in the DFT code (256 atoms): 97 s on one H100.", "r²SCAN relaxation and search for lower states of the perfect supercell, in the DFT code, 2 runs (256 to 512 atoms): 180 to 805 s each on 32 vCPUs (AMD EPYC).", "r²SCAN relaxation and search for lower states, in the DFT code, 2 runs (256 to 512 atoms): 283 to 1,209 s each on 32 vCPUs (Intel Xeon 6975P-C)."]}